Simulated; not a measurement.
{"material": "C2/m NbAs₂(20-1) on P6₃/mmc InGaO₃(10-12)", "family": "metals on semiconductors and insulators", "design": {"substrate": "InGaO3", "film": "NbAs2", "fit": 1}, "method": "One abrupt interface between two stoichiometric slabs in vacuum, at 0 K, with the film strained to the substrate. Indices are on the axes of each space group's standard setting. Each crystal was relaxed beforehand in r²SCAN+rVV10 in VASP. The learned potential PET-MAD ranked its faces and endings, and with D3 chose the arrangement, and but for magnetic metals and some other magnets set the film's thinning and inner displacements and each slab's far face, which DFT holds as they are. r²SCAN+rVV10 in our DFT code (PAW, 480 eV, dipole correction) relaxed up to 6 Å on each side of the interface, and the same atoms of each slab alone, for up to three pairs of endings. The values are those of the pair with the highest work of separation less the cost of its two cuts, which is the potential's less what the bare slabs gain in DFT. Band edges are those of the unstrained bulk crystals in HSE06, plus any spin–orbit shift from r²SCAN in VASP, lined up by the atoms' potentials in each slab's middle, and followed to the interface along any field there.", "check_against_measurements": {"summary": "The barriers were compared with published measurements on 249 pairs, whatever face was measured and with a pair's two barriers related by its measured gap, and were 0.45 eV off for electrons and 0.53 for holes (root mean square), with the largest misses on wide gaps. Their differences between two substrates under one metal beat predicting none, though for electrons only narrowly without the gaps of over 5 eV, but those between two metals on one substrate didn't: they were 0.44 eV off against 0.38, though 70% of those measured at 0.2 eV or more had the right sign. The works were compared with those of 62 pairs, mostly from liquid drops on ceramics or glass and then raised by 28% (the median by which the solid metals' calculated surface energies exceed their liquids' measured surface tensions), and were 0.76 J/m² too high on average, most of all on nitrides, SiC and diamond, and their differences were worse than predicting none (1.04 against 0.54 J/m²). The dipole is unchecked. Where two metals' barriers were calculated to differ by 0.65 eV or more, the measured difference was typically a third of that, so a ranking of metals is the calculation's, and may not hold in real contacts. The 25 electron barriers that were calculated at 0.6 eV or less, with 1.5 eV or more for holes, were 0.5 eV too low on average. About a fifth of the library was added after this comparison: most of its magnets, ordered alloys and semimetals, every crystal of over 24 atoms, and those with Pr, Nd or a noble gas. Eleven electron barriers with those metals, seven of them Cr's, were then 0.77 eV off, or 0.43 without Cr on BN, which was 2.2 eV too low. Three more were stopped unfinished.", "properties": {"electron barrier": {"bar": "missed, with an error in a change of substrate of 0.63 eV, against a bar of 0.40 and 1.31 for predicting no change", "least_change_taken_as_resolved": "0.65 eV"}, "hole barrier": {"bar": "missed, with an error in a change of substrate of 0.80 eV, against a bar of 0.40 and 1.71 for predicting no change", "least_change_taken_as_resolved": "0.8 eV"}}, "failed": {"a barrier's change between two metals on one substrate": "an error of 0.44 eV, against a bar of 0.40 and 0.38 for predicting no change", "work of separation": "an error in a change of 1.04 J/m², against a bar of 0.45 and 0.54 for predicting no change"}}, "known_limit": "Against measurements of liquid metals on crystals with a gap, this method's works of separation did worse than predicting no change. They are those of ideal, clean faces, and can be many times the measured ones, above all on diamond, SiC and nitrides.", "warnings": ["Nothing tests how far the two crystals would react in time, or whether this interface could be grown. Other faces, endings or oxygen contents can give very different values."], "caution": "Some of these results are doubtful; see the notes after them.", "substrate": {"formula": "InGaO3", "space_group": "P6_3/mmc", "lattice_lengths_A": [3.322, 3.322, 12.027], "face": "(10-12)", "cells_in_the_ending": 1, "outer_planes_before_relaxing": "O₂, GaO at 0.9 Å, In₂ at 1.3 Å, GaO at 1.7 Å (the cut goes through a plane of O₄, and leaves it partly filled, with O₂)", "on_the_relaxed_bare_face": "each element's outermost atom lies at a depth of 0.0 Å for O, 0.9 Å for Ga and 1.0 Å for In", "hse06_gap_eV": 3.3, "r2scan_rvv10_gap_without_spin_orbit_coupling_eV": 2.19, "spin_orbit_coupling_included": true, "bare_ionisation_energy_eV": 9.22, "bare_electron_affinity_eV": 5.92}, "film": {"formula": "NbAs2", "space_group": "C2/m", "lattice_lengths_A": [9.362, 3.405, 7.82], "face": "(20-1)", "cells_in_the_ending": 1, "outer_planes_before_relaxing": "As₂, Nb at 0.8 Å, Nb at 1.9 Å, As₂ at 2.6 Å", "on_the_relaxed_bare_face": "each element's outermost atom lies at a depth of 0.0 Å for As and 0.8 Å for Nb", "note": "The lattice lengths are the unstrained crystal's, and the bare levels the strained film's.", "bare_work_function_eV": 5.34}, "fit": "2 cells of NbAs₂(20-1) on 1 of InGaO₃(10-12), with [010] along [1-210], in 44.3 Å² and 106 atoms; the film is strained by −2.4% and −2.8% in the plane and +1.5% along its normal", "values": {"electron_barrier_eV": -0.07, "hole_barrier_eV": 3.37, "work_of_separation_J_per_m2": 1.94, "shortest_distance_across_A": 1.83, "interface_dipole_eV": -0.52}, "standard_errors": {"electron_barrier_eV": 0.2, "hole_barrier_eV": 0.2, "interface_dipole_eV": 0.2}, "definitions": {"electron_barrier_eV": "The substrate's conduction edge less the Fermi level.", "hole_barrier_eV": "The Fermi level less the substrate's valence edge.", "work_of_separation_J_per_m2": "The energy to part the interface into two relaxed slabs, with the film still strained.", "shortest_distance_across_A": "The shortest distance between an atom of the substrate and one of the film.", "interface_dipole_eV": "How far joining raises the film's levels against the substrate's, from where a common vacuum level puts them.", "standard_errors": "Rough allowances for tied endings, a field in a slab, charge in r²SCAN's bands or a semimetal's gap on the k-mesh. They aren't statistical, and leave out the method's own error."}, "search": ["the learned potential PET-MAD, with D3's dispersion, relaxed 32 placings, and has a work of separation of 2.08 J/m² for this one", "InGaO₃ ends, before relaxing and in one cell of its face, in O₂, GaO at 0.9 Å, In₂ at 1.3 Å, GaO at 1.7 Å (the cut goes through a plane of O₄, and leaves it partly filled, with O₂)", "NbAs₂ ends, before relaxing and in one cell of its face, in As₂, Nb at 0.8 Å, Nb at 1.9 Å, As₂ at 2.6 Å"], "other_endings": [], "bonding": "shortest distance across 1.83 Å (As–O, the film's atom first); contacts within 1.17 times their covalent radii and 0.7 Å of both atoms' shortest: As–O 2.3 per nm² at 1.83 Å, Nb–O 4.5 per nm² at 2.14–2.30 Å, As–Ga 2.3 per nm² at 2.50 Å, As–In 4.5 per nm² at 2.56–2.63 Å", "structure": {"cell_A": [[3.322, 0.0, 0.0], [0.0, 13.332, 0.0], [0.0, 0.0, 44.8]], "symbols": "O O Ga O In In O Ga O O O O Ga O In In O Ga O O O O Ga O In In O Ga O O O O Ga O In In O Ga O O O O Ga O In In O Ga O O O O Ga O In In O Ga O O O O Ga O In In O Ga O O As As Nb Nb As As As As Nb Nb As As As As Nb Nb As As As As Nb Nb As As As As Nb Nb As As As As Nb Nb As As", "substrate_atoms": 70, "positions_from_the_learned_potential_A": [[1.64, 6.36, 6.7], [1.66, 2.35, 6.99], [0.0, 2.12, 7.65], [3.32, 10.96, 7.47], [3.31, 5.93, 7.75], [1.66, 12.19, 8.13], [3.32, 0.28, 8.3], [0.0, 9.48, 8.59], [3.32, 7.76, 9.17], [0.0, 3.12, 9.29], [1.66, 10.02, 9.35], [1.67, 5.36, 9.27], [1.66, 3.62, 10.09], [1.66, 12.45, 10.28], [1.66, 7.05, 10.54], [0.0, 0.51, 10.57], [1.66, 1.82, 10.98], [1.66, 10.68, 11.13], [1.66, 8.87, 11.82], [1.66, 4.42, 11.87], [0.0, 11.05, 11.92], [3.32, 6.61, 11.86], [3.32, 4.83, 12.73], [0.0, 0.34, 12.75], [0.0, 8.37, 13.17], [1.66, 1.7, 13.17], [3.32, 3.06, 13.58], [0.0, 11.91, 13.6], [0.0, 10.14, 14.44], [0.0, 5.65, 14.46], [1.66, 12.32, 14.46], [1.66, 7.83, 14.48], [1.66, 6.07, 15.33], [1.66, 1.58, 15.35], [1.66, 9.61, 15.76], [0.0, 2.94, 15.76], [1.66, 4.3, 16.17], [1.66, 13.15, 16.19], [1.66, 11.38, 17.04], [1.66, 6.9, 17.06], [0.0, 0.23, 17.06], [3.32, 9.07, 17.08], [3.32, 7.31, 17.92], [0.0, 2.82, 17.94], [0.0, 10.85, 18.36], [1.66, 4.18, 18.36], [3.32, 5.55, 18.77], [0.0, 1.06, 18.79], [0.0, 12.63, 19.59], [3.3, 8.12, 19.67], [1.66, 1.42, 19.72], [1.66, 10.32, 19.69], [1.64, 8.56, 20.51], [1.66, 4.07, 20.56], [1.67, 12.15, 20.85], [3.31, 5.44, 20.95], [1.65, 6.78, 21.39], [1.66, 2.3, 21.41], [1.64, 0.45, 22.3], [1.56, 9.18, 22.32], [0.0, 2.66, 22.24], [0.03, 11.51, 22.1], [3.12, 9.98, 23.15], [3.31, 5.46, 23.18], [3.28, 13.17, 23.49], [1.59, 7.04, 23.52], [0.03, 8.63, 24.41], [0.03, 3.66, 23.88], [1.69, 2.87, 24.44], [1.97, 11.28, 24.24], [1.75, 7.07, 38.1], [1.75, 3.25, 37.9], [0.09, 5.16, 37.24], [1.75, 1.27, 36.11], [0.09, 3.2, 35.51], [1.75, 5.97, 35.29], [0.09, 7.66, 33.41], [0.09, 3.8, 33.19], [1.75, 5.73, 32.57], [0.09, 1.83, 31.44], [1.76, 3.76, 30.81], [0.09, 6.54, 30.67], [0.09, 1.61, 28.65], [1.74, 4.37, 28.51], [0.08, 6.36, 28.04], [1.74, 2.48, 26.67], [0.08, 4.47, 26.29], [1.74, 6.97, 26.12], [0.09, 0.4, 38.1], [0.09, 9.92, 37.9], [1.75, 11.82, 37.24], [0.09, 7.93, 36.11], [1.75, 9.87, 35.51], [0.09, 12.64, 35.29], [1.75, 1.0, 33.41], [1.75, 10.47, 33.19], [0.09, 12.4, 32.57], [1.75, 8.49, 31.44], [0.09, 10.43, 30.81], [1.75, 13.23, 30.59], [1.75, 8.35, 28.68], [0.09, 11.01, 28.44], [1.75, 12.97, 27.81], [0.09, 8.99, 26.61], [1.78, 10.97, 26.04], [0.09, 0.53, 25.94]], "relaxed_positions_A": [[1.64, 6.36, 6.7], [1.66, 2.35, 6.99], [0.0, 2.12, 7.65], [3.32, 10.96, 7.47], [3.31, 5.93, 7.75], [1.66, 12.19, 8.13], [3.32, 0.28, 8.3], [0.0, 9.48, 8.59], [3.32, 7.76, 9.17], [0.0, 3.12, 9.29], [1.66, 10.02, 9.35], [1.67, 5.36, 9.27], [1.66, 3.62, 10.09], [1.66, 12.45, 10.28], [1.66, 7.05, 10.54], [0.0, 0.51, 10.57], [1.66, 1.82, 10.98], [1.66, 10.68, 11.13], [1.66, 8.87, 11.82], [1.66, 4.42, 11.87], [0.0, 11.05, 11.92], [3.32, 6.61, 11.86], [3.32, 4.83, 12.73], [0.0, 0.34, 12.75], [0.0, 8.37, 13.17], [1.66, 1.7, 13.17], [3.32, 3.06, 13.58], [0.0, 11.91, 13.6], [0.0, 10.14, 14.44], [0.0, 5.65, 14.46], [1.66, 12.32, 14.46], [1.66, 7.83, 14.48], [1.66, 6.07, 15.33], [1.66, 1.58, 15.35], [1.66, 9.61, 15.76], [0.0, 2.94, 15.76], [1.66, 4.3, 16.17], [1.66, 13.15, 16.19], [1.66, 11.38, 17.04], [1.66, 6.9, 17.06], [0.0, 0.23, 17.06], [3.32, 9.07, 17.08], [3.32, 7.31, 17.92], [0.0, 2.82, 17.94], [0.0, 10.85, 18.36], [1.66, 4.18, 18.36], [3.32, 5.55, 18.77], [0.0, 1.06, 18.79], [0.0, 12.63, 19.59], [3.31, 8.15, 19.64], [1.66, 1.43, 19.69], [1.66, 10.32, 19.68], [1.64, 8.55, 20.52], [1.66, 4.05, 20.54], [1.67, 12.13, 20.86], [3.32, 5.42, 20.95], [1.65, 6.77, 21.34], [1.67, 2.28, 21.4], [1.65, 0.45, 22.27], [1.58, 9.16, 22.32], [0.01, 2.66, 22.2], [0.02, 11.5, 22.11], [3.09, 10.0, 23.19], [3.31, 5.44, 23.13], [3.3, 13.18, 23.51], [1.6, 7.0, 23.5], [0.06, 8.72, 24.48], [0.03, 3.64, 23.88], [1.7, 2.83, 24.43], [1.91, 11.3, 24.25], [1.74, 7.08, 38.13], [1.75, 3.27, 37.93], [0.08, 5.17, 37.27], [1.74, 1.28, 36.14], [0.08, 3.22, 35.54], [1.75, 5.99, 35.32], [0.09, 7.68, 33.44], [0.09, 3.82, 33.22], [1.75, 5.75, 32.59], [0.09, 1.84, 31.46], [1.75, 3.78, 30.84], [0.09, 6.56, 30.68], [0.08, 1.62, 28.69], [1.74, 4.39, 28.53], [0.08, 6.35, 28.03], [1.74, 2.49, 26.7], [0.08, 4.45, 26.25], [1.74, 7.01, 26.13], [0.08, 0.42, 38.13], [0.08, 9.93, 37.93], [1.74, 11.84, 37.27], [0.08, 7.95, 36.14], [1.74, 9.88, 35.54], [0.08, 12.65, 35.32], [1.75, 1.01, 33.44], [1.75, 10.48, 33.22], [0.09, 12.42, 32.59], [1.75, 8.51, 31.46], [0.09, 10.44, 30.84], [1.75, 13.23, 30.62], [1.75, 8.33, 28.69], [0.09, 11.03, 28.44], [1.75, 13.0, 27.84], [0.09, 9.02, 26.6], [1.77, 10.99, 26.05], [0.08, 0.54, 25.98]], "largest_force_eV_per_A": 0.057}, "notes_on_the_results": {"warnings": ["Alone, the slab of InGaO₃ has states deep in its gap, as a face that isn't fully reconstructed does. Its bare levels, the dipole and the work may therefore be far from a real surface's, and so may the line-up where the crystals hardly bond.", "The Fermi level has reached r²SCAN's own conduction band, whose carriers hold it back, so the barriers are less sure. The edges are read just behind the relaxed atoms.", "A negative barrier's size isn't reliable, since the edges were corrected after the charge had settled, and the k-mesh misses the band's extremum. It means that there is little or no barrier, and that the other is about the gap.", "NbAs₂ has few states at its Fermi level, which its faces, strain or doping can therefore move, and it's calculated without spin–orbit coupling.", "The joined cell has rearranged, moving an atom of O in InGaO₃ by 1.6 Å, and another search could end elsewhere."]}, "run_times": ["structure search with the learned potential PET-MAD and D3 (106 atoms): 435 s on 16 vCPUs (AMD EPYC).", "r²SCAN+rVV10 potentials and edges of a bulk crystal in our DFT code (10 atoms): 6 s on 16 vCPUs (AMD EPYC).", "HSE06 band edges of a bulk crystal in our DFT code (10 atoms): 8 s on 16 vCPUs (AMD EPYC).", "r²SCAN+rVV10 relaxation of a slab in our DFT code, 3 runs (36 to 106 atoms): 86 to 378 s each on 16 vCPUs (AMD EPYC).", "r²SCAN+rVV10 single point of a slab in our DFT code (106 atoms): 423 s on 60 vCPUs (Intel Xeon).", "r²SCAN+rVV10 single point of a slab in our DFT code, 2 runs (36 to 70 atoms): 70 to 203 s each on 16 vCPUs (AMD EPYC)."]}